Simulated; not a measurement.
{"material": "Pm-3m VTc(110) on Pbam Ca₂SnO₄(010)", "family": "metals on semiconductors and insulators", "design": {"substrate": "Ca2SnO4", "film": "VTc", "fit": 1}, "method": "One abrupt interface between two stoichiometric slabs in vacuum, at 0 K, with the film strained to the substrate. Indices are on the axes of each space group's standard setting. Each crystal was relaxed beforehand in r²SCAN+rVV10 in VASP. The learned potential PET-MAD ranked its faces and endings, and with D3 chose the arrangement, and but for magnetic metals and some other magnets set the film's thinning and inner displacements and each slab's far face, which DFT holds as they are. r²SCAN+rVV10 in our DFT code (PAW, 480 eV, dipole correction) relaxed up to 6 Å on each side of the interface, and the same atoms of each slab alone, for up to three pairs of endings. The values are those of the pair with the highest work of separation less the cost of its two cuts, which is the potential's less what the bare slabs gain in DFT. Band edges are those of the unstrained bulk crystals in HSE06, plus any spin–orbit shift from r²SCAN in VASP, lined up by the atoms' potentials in each slab's middle, and followed to the interface along any field there.", "check_against_measurements": {"summary": "The barriers were compared with published measurements on 249 pairs, whatever face was measured and with a pair's two barriers related by its measured gap, and were 0.45 eV off for electrons and 0.53 for holes (root mean square), with the largest misses on wide gaps. Their differences between two substrates under one metal beat predicting none, though for electrons only narrowly without the gaps of over 5 eV, but those between two metals on one substrate didn't: they were 0.44 eV off against 0.38, though 70% of those measured at 0.2 eV or more had the right sign. The works were compared with those of 62 pairs, mostly from liquid drops on ceramics or glass and then raised by 28% (the median by which the solid metals' calculated surface energies exceed their liquids' measured surface tensions), and were 0.76 J/m² too high on average, most of all on nitrides, SiC and diamond, and their differences were worse than predicting none (1.04 against 0.54 J/m²). The dipole is unchecked. Where two metals' barriers were calculated to differ by 0.65 eV or more, the measured difference was typically a third of that, so a ranking of metals is the calculation's, and may not hold in real contacts. The 25 electron barriers that were calculated at 0.6 eV or less, with 1.5 eV or more for holes, were 0.5 eV too low on average. About a fifth of the library was added after this comparison: most of its magnets, ordered alloys and semimetals, every crystal of over 24 atoms, and those with Pr, Nd or a noble gas. Eleven electron barriers with those metals, seven of them Cr's, were then 0.77 eV off, or 0.43 without Cr on BN, which was 2.2 eV too low. Three more were stopped unfinished.", "properties": {"electron barrier": {"bar": "missed, with an error in a change of substrate of 0.63 eV, against a bar of 0.40 and 1.31 for predicting no change", "least_change_taken_as_resolved": "0.65 eV"}, "hole barrier": {"bar": "missed, with an error in a change of substrate of 0.80 eV, against a bar of 0.40 and 1.71 for predicting no change", "least_change_taken_as_resolved": "0.8 eV"}}, "failed": {"a barrier's change between two metals on one substrate": "an error of 0.44 eV, against a bar of 0.40 and 0.38 for predicting no change", "work of separation": "an error in a change of 1.04 J/m², against a bar of 0.45 and 0.54 for predicting no change"}}, "known_limit": "Against measurements of liquid metals on crystals with a gap, this method's works of separation did worse than predicting no change. They are those of ideal, clean faces, and can be many times the measured ones, above all on diamond, SiC and nitrides.", "warnings": ["Nothing tests how far the two crystals would react in time, or whether this interface could be grown. Other faces, endings or oxygen contents can give very different values."], "caution": "Some of these results are doubtful; see the notes after them.", "substrate": {"formula": "Ca2SnO4", "space_group": "Pbam", "lattice_lengths_A": [5.748, 9.68, 3.268], "face": "(010)", "cells_in_the_ending": 1, "outer_planes_before_relaxing": "O, Sn at 0.5 Å, O at 1.0 Å, CaO at 2.3 Å", "on_the_relaxed_bare_face": "each element's outermost atom lies at a depth of 0.0 Å for O, 0.6 Å for Sn and 2.2 Å for Ca", "hse06_gap_eV": 4.47, "r2scan_rvv10_gap_without_spin_orbit_coupling_eV": 3.46, "spin_orbit_coupling_included": true, "bare_ionisation_energy_eV": 7.91, "bare_electron_affinity_eV": 3.43}, "film": {"formula": "VTc", "space_group": "Pm-3m", "lattice_lengths_A": [3.003, 3.003, 3.003], "face": "(110)", "cells_in_the_ending": 1, "outer_planes_before_relaxing": "VTc, VTc at 2.1 Å", "on_the_relaxed_bare_face": "each element's outermost atom lies at a depth of 0.0 Å for V and 0.0 Å for Tc", "note": "The lattice lengths are the unstrained crystal's, and the bare levels the strained film's.", "bare_work_function_eV": 4.83}, "fit": "6 cells of VTc(110) on 4 of Ca₂SnO₄(010), with [001] along [100], in 75.1 Å² and 184 atoms; the film is strained by +2.6% and −4.3% in the plane and +0.1% along its normal", "values": {"electron_barrier_eV": 0.48, "hole_barrier_eV": 4.0, "work_of_separation_J_per_m2": 3.53, "shortest_distance_across_A": 1.88, "interface_dipole_eV": 0.92}, "standard_errors": {}, "definitions": {"electron_barrier_eV": "The substrate's conduction edge less the Fermi level.", "hole_barrier_eV": "The Fermi level less the substrate's valence edge.", "work_of_separation_J_per_m2": "The energy to part the interface into two relaxed slabs, with the film still strained.", "shortest_distance_across_A": "The shortest distance between an atom of the substrate and one of the film.", "interface_dipole_eV": "How far joining raises the film's levels against the substrate's, from where a common vacuum level puts them."}, "search": ["the learned potential PET-MAD, with D3's dispersion, relaxed 30 placings of 3 pairs of endings, and has a work of separation of 3.28 J/m² for this one", "Ca₂SnO₄ ends, before relaxing and in one cell of its face, in O, Sn at 0.5 Å, O at 1.0 Å, CaO at 2.3 Å", "VTc ends, before relaxing and in one cell of its face, in VTc, VTc at 2.1 Å"], "other_endings": ["in the same DFT with Ca₂SnO₄ ending in CaO, CaO at 1.3 Å, O at 2.6 Å, which ranks 1.76 J/m² behind: electron barrier 0.10 eV, hole barrier 4.37 eV, dipole +3.17 eV and work of separation 1.77 J/m², with a bare ionisation energy of 6.04 eV for Ca₂SnO₄ and V–O nearest across (its joined cell's furthest atom, of O, moved 0.56 Å; less sure, for charge in r²SCAN's own bands)"], "bonding": "shortest distance across 1.88 Å (V–O, the film's atom first); contacts within 1.17 times their covalent radii and 0.7 Å of both atoms' shortest: V–O 9.3 per nm² at 1.88–1.96 Å, Tc–O 6.7 per nm² at 2.03–2.18 Å, Tc–Sn 5.3 per nm² at 2.57–2.86 Å", "structure": {"cell_A": [[0.0, 5.748, 0.0], [-13.072, 0.0, 0.0], [0.0, 0.0, 44.8]], "symbols": "Ca O O Ca O Sn O Ca O O Ca O Sn O Ca O O Ca O Sn O Ca O O Ca O Sn O Ca O O Ca O Sn O Ca O O Ca O Sn O Ca O O Ca O Sn O Ca O O Ca O Sn O Ca O O Ca O Sn O Ca O O Ca O Sn O Ca O O Ca O Sn O Ca O O Ca O Sn O Ca O O Ca O Sn O Ca O O Ca O Sn O Ca O O Ca O Sn O Ca O O Ca O Sn O V Tc V Tc V Tc V Tc V Tc V Tc V Tc V Tc V Tc V Tc V Tc V Tc V Tc V Tc V Tc V Tc V Tc V Tc V Tc V Tc V Tc V Tc V Tc V Tc V Tc V Tc V Tc V Tc V Tc V Tc V Tc V Tc V Tc V Tc V Tc V Tc", "substrate_atoms": 112, "positions_from_the_learned_potential_A": [[-9.8, 2.17, 7.24], [-8.17, 0.71, 7.24], [-8.17, 3.59, 8.22], [-9.8, 5.29, 8.36], [-9.8, 1.56, 9.68], [-8.17, 2.86, 10.12], [-9.8, 4.16, 10.59], [-9.8, 0.4, 11.88], [-8.17, 2.09, 11.99], [-8.17, 4.96, 13.09], [-9.8, 3.28, 13.2], [-9.8, 1.31, 14.48], [-8.17, 0.0, 14.96], [-9.8, 4.44, 15.43], [-9.8, 2.47, 16.72], [-8.17, 0.79, 16.83], [-8.17, 3.66, 17.93], [-9.8, 5.35, 18.04], [-9.8, 1.57, 19.32], [-8.17, 2.87, 19.8], [-9.8, 4.17, 20.33], [-9.79, 0.43, 21.54], [-8.16, 2.07, 21.64], [-8.18, 4.88, 22.96], [-9.81, 3.3, 22.78], [-9.74, 1.35, 23.82], [-8.18, 0.28, 24.64], [-11.31, 2.82, 25.86], [-6.54, 2.17, 7.24], [-4.9, 0.71, 7.24], [-4.9, 3.59, 8.22], [-6.54, 5.29, 8.36], [-6.54, 1.56, 9.68], [-4.9, 2.86, 10.12], [-6.54, 4.16, 10.59], [-6.54, 0.4, 11.88], [-4.9, 2.09, 11.99], [-4.9, 4.96, 13.09], [-6.54, 3.28, 13.2], [-6.54, 1.31, 14.48], [-4.9, 0.0, 14.96], [-6.54, 4.44, 15.43], [-6.54, 2.47, 16.72], [-4.9, 0.79, 16.83], [-4.9, 3.66, 17.93], [-6.54, 5.35, 18.04], [-6.54, 1.57, 19.32], [-4.9, 2.87, 19.8], [-6.54, 4.18, 20.31], [-6.54, 0.39, 21.55], [-4.92, 2.07, 21.65], [-4.92, 4.88, 22.92], [-6.55, 3.25, 22.9], [-6.56, 1.22, 23.82], [-4.91, 0.28, 24.6], [-7.22, 3.0, 25.85], [-3.27, 2.17, 7.24], [-1.63, 0.71, 7.24], [-1.63, 3.59, 8.22], [-3.27, 5.29, 8.36], [-3.27, 1.56, 9.68], [-1.63, 2.86, 10.12], [-3.27, 4.16, 10.59], [-3.27, 0.4, 11.88], [-1.63, 2.09, 11.99], [-1.63, 4.96, 13.09], [-3.27, 3.28, 13.2], [-3.27, 1.31, 14.48], [-1.63, 0.0, 14.96], [-3.27, 4.44, 15.43], [-3.27, 2.47, 16.72], [-1.63, 0.79, 16.83], [-1.63, 3.66, 17.93], [-3.27, 5.35, 18.04], [-3.27, 1.57, 19.32], [-1.63, 2.87, 19.8], [-3.27, 4.17, 20.33], [-3.27, 0.42, 21.53], [-1.62, 2.09, 21.67], [-1.64, 4.94, 22.94], [-3.28, 3.3, 22.83], [-3.32, 1.28, 23.75], [-1.66, 0.4, 24.56], [-3.78, 3.06, 25.82], [-13.07, 2.17, 7.24], [-11.44, 0.71, 7.24], [-11.44, 3.59, 8.22], [-13.07, 5.29, 8.36], [-0.0, 1.56, 9.68], [-11.44, 2.86, 10.12], [-13.07, 4.16, 10.59], [0.0, 0.4, 11.88], [-11.44, 2.09, 11.99], [-11.44, 4.96, 13.09], [0.0, 3.28, 13.2], [0.0, 1.31, 14.48], [-11.44, 0.0, 14.96], [0.0, 4.44, 15.43], [0.0, 2.47, 16.72], [-11.44, 0.79, 16.83], [-11.44, 3.66, 17.93], [0.0, 5.35, 18.04], [0.0, 1.57, 19.32], [-11.44, 2.87, 19.8], [-13.07, 4.18, 20.32], [-13.06, 0.43, 21.55], [-11.45, 2.08, 21.66], [-11.41, 4.94, 22.94], [-13.06, 3.33, 22.93], [-13.01, 1.29, 23.89], [-11.33, 0.35, 24.61], [-0.37, 4.26, 25.74], [-1.09, 4.39, 37.56], [-3.26, 0.08, 37.52], [-3.27, 4.39, 35.51], [-1.09, 0.08, 35.49], [-1.09, 4.39, 33.39], [-3.26, 0.08, 33.39], [-3.26, 4.39, 31.29], [-1.08, 0.07, 31.29], [-1.09, 4.36, 29.18], [-3.26, 0.09, 29.19], [-3.38, 4.45, 27.01], [-1.15, 0.04, 27.08], [-9.8, 4.39, 37.56], [-11.98, 0.08, 37.52], [-11.98, 4.39, 35.51], [-9.8, 0.08, 35.49], [-9.8, 4.39, 33.39], [-11.98, 0.08, 33.39], [-11.97, 4.39, 31.28], [-9.81, 0.08, 31.29], [-9.8, 4.39, 29.13], [-11.98, 0.05, 29.13], [-11.95, 4.36, 26.92], [-9.76, 0.05, 27.01], [-5.44, 4.39, 37.56], [-7.62, 0.08, 37.52], [-7.62, 4.39, 35.51], [-5.44, 0.08, 35.49], [-5.44, 4.39, 33.39], [-7.62, 0.08, 33.39], [-7.63, 4.4, 31.3], [-5.44, 0.08, 31.31], [-5.45, 4.4, 29.19], [-7.63, 0.09, 29.21], [-7.62, 4.4, 27.05], [-5.49, 0.1, 27.16], [-1.09, 1.51, 37.56], [-3.26, 2.95, 37.52], [-3.27, 1.52, 35.51], [-1.09, 2.95, 35.49], [-1.09, 1.52, 33.39], [-3.26, 2.95, 33.39], [-3.27, 1.51, 31.29], [-1.08, 2.95, 31.28], [-1.1, 1.48, 29.21], [-3.28, 2.96, 29.14], [-3.25, 1.62, 27.02], [-1.13, 2.96, 27.15], [-9.8, 1.51, 37.56], [-11.98, 2.95, 37.52], [-11.98, 1.52, 35.51], [-9.8, 2.95, 35.49], [-9.8, 1.52, 33.39], [-11.98, 2.95, 33.39], [-11.97, 1.51, 31.28], [-9.81, 2.95, 31.28], [-9.81, 1.51, 29.16], [-11.98, 2.94, 29.14], [-12.08, 1.56, 27.08], [-9.76, 2.92, 27.17], [-5.44, 1.51, 37.56], [-7.62, 2.95, 37.52], [-7.62, 1.52, 35.51], [-5.44, 2.95, 35.49], [-5.44, 1.52, 33.39], [-7.62, 2.95, 33.39], [-7.63, 1.52, 31.3], [-5.43, 2.96, 31.3], [-5.44, 1.54, 29.19], [-7.61, 2.97, 29.2], [-7.6, 1.59, 27.12], [-5.47, 2.98, 27.16]], "relaxed_positions_A": [[-9.8, 2.17, 7.24], [-8.17, 0.71, 7.24], [-8.17, 3.59, 8.22], [-9.8, 5.29, 8.36], [-9.8, 1.56, 9.68], [-8.17, 2.86, 10.12], [-9.8, 4.16, 10.59], [-9.8, 0.4, 11.88], [-8.17, 2.09, 11.99], [-8.17, 4.96, 13.09], [-9.8, 3.28, 13.2], [-9.8, 1.31, 14.48], [-8.17, 0.0, 14.96], [-9.8, 4.44, 15.43], [-9.8, 2.47, 16.72], [-8.17, 0.79, 16.83], [-8.17, 3.66, 17.93], [-9.8, 5.35, 18.04], [-9.8, 1.57, 19.32], [-8.17, 2.87, 19.8], [-9.8, 4.18, 20.3], [-9.8, 0.42, 21.57], [-8.17, 2.08, 21.64], [-8.18, 4.88, 22.95], [-9.82, 3.31, 22.8], [-9.76, 1.34, 23.78], [-8.22, 0.28, 24.65], [-11.27, 2.79, 25.85], [-6.54, 2.17, 7.24], [-4.9, 0.71, 7.24], [-4.9, 3.59, 8.22], [-6.54, 5.29, 8.36], [-6.54, 1.56, 9.68], [-4.9, 2.86, 10.12], [-6.54, 4.16, 10.59], [-6.54, 0.4, 11.88], [-4.9, 2.09, 11.99], [-4.9, 4.96, 13.09], [-6.54, 3.28, 13.2], [-6.54, 1.31, 14.48], [-4.9, 0.0, 14.96], [-6.54, 4.44, 15.43], [-6.54, 2.47, 16.72], [-4.9, 0.79, 16.83], [-4.9, 3.66, 17.93], [-6.54, 5.35, 18.04], [-6.54, 1.57, 19.32], [-4.9, 2.87, 19.8], [-6.54, 4.18, 20.28], [-6.55, 0.38, 21.58], [-4.92, 2.08, 21.64], [-4.93, 4.87, 22.93], [-6.57, 3.24, 22.92], [-6.58, 1.2, 23.82], [-4.95, 0.26, 24.63], [-7.16, 2.98, 25.86], [-3.27, 2.17, 7.24], [-1.63, 0.71, 7.24], [-1.63, 3.59, 8.22], [-3.27, 5.29, 8.36], [-3.27, 1.56, 9.68], [-1.63, 2.86, 10.12], [-3.27, 4.16, 10.59], [-3.27, 0.4, 11.88], [-1.63, 2.09, 11.99], [-1.63, 4.96, 13.09], [-3.27, 3.28, 13.2], [-3.27, 1.31, 14.48], [-1.63, 0.0, 14.96], [-3.27, 4.44, 15.43], [-3.27, 2.47, 16.72], [-1.63, 0.79, 16.83], [-1.63, 3.66, 17.93], [-3.27, 5.35, 18.04], [-3.27, 1.57, 19.32], [-1.63, 2.87, 19.8], [-3.27, 4.18, 20.3], [-3.28, 0.4, 21.56], [-1.63, 2.09, 21.67], [-1.65, 4.93, 22.94], [-3.29, 3.28, 22.85], [-3.34, 1.26, 23.78], [-1.66, 0.41, 24.57], [-3.87, 3.03, 25.83], [-13.07, 2.17, 7.24], [-11.44, 0.71, 7.24], [-11.44, 3.59, 8.22], [-13.07, 5.29, 8.36], [-0.0, 1.56, 9.68], [-11.44, 2.86, 10.12], [-13.07, 4.16, 10.59], [0.0, 0.4, 11.88], [-11.44, 2.09, 11.99], [-11.44, 4.96, 13.09], [0.0, 3.28, 13.2], [0.0, 1.31, 14.48], [-11.44, 0.0, 14.96], [0.0, 4.44, 15.43], [0.0, 2.47, 16.72], [-11.44, 0.79, 16.83], [-11.44, 3.66, 17.93], [0.0, 5.35, 18.04], [0.0, 1.57, 19.32], [-11.44, 2.87, 19.8], [-13.07, 4.19, 20.29], [-13.07, 0.42, 21.58], [-11.45, 2.1, 21.65], [-11.43, 4.94, 22.94], [-13.06, 3.32, 22.96], [-13.02, 1.27, 23.84], [-11.35, 0.35, 24.64], [-0.29, 4.22, 25.71], [-1.04, 4.37, 37.62], [-3.21, 0.06, 37.57], [-3.22, 4.37, 35.56], [-1.04, 0.06, 35.55], [-1.04, 4.37, 33.45], [-3.21, 0.06, 33.45], [-3.22, 4.38, 31.32], [-1.02, 0.06, 31.32], [-1.03, 4.37, 29.21], [-3.2, 0.08, 29.17], [-3.31, 4.4, 27.01], [-1.04, 0.03, 27.03], [-9.75, 4.37, 37.62], [-11.93, 0.06, 37.57], [-11.93, 4.37, 35.56], [-9.75, 0.06, 35.55], [-9.75, 4.37, 33.45], [-11.93, 0.06, 33.45], [-11.92, 4.38, 31.31], [-9.76, 0.06, 31.32], [-9.75, 4.37, 29.15], [-11.93, 0.04, 29.14], [-11.91, 4.29, 26.92], [-9.7, -0.0, 26.96], [-5.39, 4.37, 37.62], [-7.57, 0.06, 37.57], [-7.57, 4.37, 35.56], [-5.39, 0.06, 35.55], [-5.39, 4.37, 33.45], [-7.57, 0.06, 33.45], [-7.58, 4.39, 31.33], [-5.39, 0.07, 31.34], [-5.39, 4.39, 29.22], [-7.59, 0.07, 29.21], [-7.55, 4.39, 27.04], [-5.43, 0.06, 27.18], [-1.04, 1.49, 37.62], [-3.21, 2.93, 37.57], [-3.22, 1.5, 35.56], [-1.04, 2.93, 35.55], [-1.04, 1.5, 33.45], [-3.21, 2.94, 33.45], [-3.22, 1.5, 31.32], [-1.04, 2.94, 31.31], [-1.04, 1.49, 29.23], [-3.21, 2.95, 29.15], [-3.14, 1.66, 27.0], [-1.07, 2.98, 27.19], [-9.75, 1.49, 37.62], [-11.93, 2.93, 37.57], [-11.93, 1.5, 35.56], [-9.75, 2.93, 35.55], [-9.75, 1.5, 33.45], [-11.93, 2.94, 33.45], [-11.91, 1.49, 31.32], [-9.76, 2.93, 31.3], [-9.76, 1.49, 29.17], [-11.92, 2.94, 29.17], [-11.99, 1.54, 27.12], [-9.75, 2.88, 27.19], [-5.39, 1.49, 37.62], [-7.57, 2.93, 37.57], [-7.57, 1.5, 35.56], [-5.39, 2.93, 35.55], [-5.39, 1.5, 33.45], [-7.57, 2.94, 33.45], [-7.58, 1.5, 31.33], [-5.38, 2.94, 31.32], [-5.38, 1.52, 29.21], [-7.57, 2.95, 29.21], [-7.54, 1.57, 27.13], [-5.44, 2.95, 27.2]], "largest_force_eV_per_A": 0.055}, "notes_on_the_results": {"warnings": ["The joined cell has rearranged, moving an atom of O in Ca₂SnO₄ by 2.3 Å, and another search could end elsewhere.", "The crystals have begun to react or mix, and the values include that. These atoms have lost at least half of their shortest bonds to their own crystal, and are bonded to the other: 4 O of Ca₂SnO₄ (from Sn to V)."]}, "run_times": ["structure search with the learned potential PET-MAD and D3 (184 atoms): 452 s on 16 vCPUs (AMD EPYC).", "r²SCAN+rVV10 potentials and edges of a bulk crystal in our DFT code (14 atoms): 17 s on 16 vCPUs (Intel Xeon).", "HSE06 band edges of a bulk crystal in our DFT code (14 atoms): 13 s on 16 vCPUs (AMD EPYC).", "r²SCAN+rVV10 relaxation of a slab in our DFT code, 5 runs (72 to 184 atoms): 166 to 2,192 s each on 16 vCPUs (Intel Xeon).", "r²SCAN+rVV10 single point of a slab in our DFT code, 2 runs (184 atoms): 310 to 407 s each on 60 vCPUs (AMD EPYC, Intel Xeon).", "r²SCAN+rVV10 single point of a slab in our DFT code, 3 runs (72 to 112 atoms): 170 to 206 s each on 16 vCPUs (AMD EPYC, Intel Xeon)."]}